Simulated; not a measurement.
{"formula": "FrLiMgTe2", "space_group": "I-4m2", "property": "effective masses", "method": {"name": "r²SCAN+rVV10 without spin–orbit coupling or phonons, as the bare bands' conductivity masses, averaged over each edge's carriers at 300 K", "program": "The DFT code and BoltzTraP2 26.3.1", "known_error": "In our tests against HSE06 with spin–orbit coupling, r²SCAN's mean masses were 8% off for the electrons of 12 semiconductors and 13% off for the holes of nine, which were mostly too light."}, "notes": ["A carrier's mass is the harmonic mean over directions.", "The distance to the next band is the least at one k-point, among the states within 0.1 eV of the edge.", "Spin–orbit coupling on its heavy atoms can change the masses markedly.", "Coordinates of k are in the reciprocal axes of the conventional cell.", "The remaining notes are on the crystal's structure and ground state.", "Nearly all the compounds of Fr from which the hull is built are copies of like elements' compounds, so a missing competing phase is likelier than usual.", "The gap in r²SCAN+rVV10 is typically 20 to 30% too narrow, by our tests.", "With spin–orbit coupling a gap in r²SCAN+rVV10 is usually too narrow, so it needn't be nearer the real one than the gap without."], "caution": "Some of these results are doubtful; see the notes after them.", "structure": {"cell": {"a": 4.639, "c": 15.756}, "sites": [["Fr", "2a", 0, 0, 0], ["Li", "2c", 0, 0.5, 0.25], ["Mg", "2d", 0, 0.5, 0.75], ["Te", "4e", 0, 0, 0.3508]], "relaxed_in": "r²SCAN+rVV10", "starting_structure": "a guess, made by putting other elements into another crystal's structure, with its cell estimated from like compounds, by learned potentials and a fit to DFT's volumes"}, "values": {"electron_mass_mₑ": 0.39, "electron_masses_by_direction_mₑ": {"in the ab plane": 0.37, "along c": 0.43}, "electron_density_of_states_mass_mₑ": 0.39, "effective_density_of_conduction_states_at_300_K_per_cm3": 6.1e+18, "conduction_bottom_at": "zone-boundary point k = (0, 0, 1)", "distance_to_the_next_conduction_band_eV": 0.45, "hole_mass_mₑ": 2.0, "hole_masses_by_direction_mₑ": {"in the ab plane": 2.4, "along c": 1.5}, "hole_density_of_states_mass_mₑ": 5.7, "effective_density_of_valence_states_at_300_K_per_cm3": 3.5e+20, "valence_top_at": "near k = (0.13, 0.13, 0)", "distance_to_the_next_valence_band_eV": 0.0}, "ground_state": {"method": "r²SCAN+rVV10", "program": "dft", "energy_above_hull_meV_per_atom": 0, "magnetic_order": "none"}, "notes_on_the_results": {"notes": ["HSE06 puts the conduction bottom at Γ, so the electrons' masses may differ from these.", "HSE06 puts the valence top at Γ, so the holes' masses may differ from these."]}, "run_times": {"this_property": ["r²SCAN+rVV10 single point with band energies, 3 runs (5 atoms, 75 k-points): from 20 s (bands at 1 k-point) to 23 s (bands at 48 k-points) on 4 vCPUs (Intel Xeon), summing to 65 s.", "r²SCAN+rVV10 single point with band energies, 4 runs (5 atoms, 75 k-points): from 15 s (bands at 223 k-points) to 28 s (bands at 320 k-points) on 16 vCPUs (Intel Xeon), summing to 77 s.", "BoltzTraP2, band interpolation and Boltzmann transport (5 atoms, 5 bands, 573 irreducible k-points): 18 s on 4 vCPUs (AMD EPYC).", "Together these used 26 vCPU-minutes."]}}